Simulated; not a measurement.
{"reaction": "SiH2I2 + Al(C2H5)3 → SiH2ICH2CH3 + Al(C2H5)2I", "what": "Exchange of ligands in the gas: I on Si changes places with C2H5 on the Al of Al(C2H5)3.", "about": "One reaction of two uncharged molecules in the gas. The first is a precursor for atomic layer or chemical vapour deposition, a fragment of one or the product of its earlier exchanges, and the other a co-reactant, etchant, by-product or radical that it may meet. Such reactions run where doses overlap, and are only analogues of those on a surface. The reaction was listed by rule, so the same pair may react faster in another way, and its molecules may never have been made. Each is taken as a monomer, though some, such as BH3 and many of Al's, dimerise. Formulas show which atoms are joined, and no multiple bonds.", "method": {"program": "PySCF 2.15.1, in Gaussian basis sets with density fitting. Elements beyond Kr have scalar-relativistic core potentials, and lighter ones no relativity.", "search": "The learned potential OrbMol-v2 searched each molecule's shapes, conformers and spins. It sought the path from random guesses with the bonds half made, and by drawing the free molecules together, and followed each saddle down on both sides. Isomers of one complex are taken to interconvert freely.", "structures": "The lowest few forms of each molecule and the lowest path's saddles were relaxed in ωB97X-D3(BJ), in def2-TZVP with def2-SVP on C and H. So were that path's intermediates, and the reactants' complex and the deepest one where the potential binds them by over 34 kJ/mol, in one whole spin. That functional also gave the harmonic vibrations (by finite differences), the dipoles, the Mayer bond orders and the Hirshfeld charges, whose free atoms are spherical, spin-restricted Hartree–Fock ones.", "energies": "Single points on those structures in def2-TZVPD, with no counterpoise correction. ωB97M-V is the main method, and each molecule has the spin that is lowest in it. Open shells are unrestricted, and so is a singlet saddle, pair's complex or molecule with a partly filled d shell, where ωB97X-D3(BJ) finds that lower. Those states were tested for stability only in that functional, from which the others start. The d⁰ molecules of Cr, Ru and Os were tested too, unless a doubt says otherwise, but are taken as open shells only where all four functionals prefer that by 8 kJ/mol or more, since exact exchange favours it. Other singlet molecules are restricted and untested. r²SCAN has no exact exchange, and usually puts barriers too low. Spin–orbit coupling is left out, but for the levels of free O, OH and halogen atoms, which are from separate first-order PBE0 runs in our DFT code.", "CCSD(T)": "On restricted Hartree–Fock orbitals with a frozen core, in def2-TZVPP, plus MP2's change on going to def2-QZVPP. It isn't extrapolated to a complete basis. Transition metals' outer s and p shells, and the d shells of Ga to Br and In to I, are correlated in these valence bases with no counterpoise correction, which overbinds their saddles and complexes (by up to 26 kJ/mol, or 39%, in a few tests in MP2).", "thermal_terms": "Ideal gases at 1 bar, of rigid rotors with unscaled harmonic vibrations, each in one conformer. The entropy of modes under about 100 cm⁻¹ is damped by Grimme's formula. All the methods share these terms.", "rates": "Transition-state theory from the free reactants over each saddle, with Eckart's tunnelling. That is in series with their meeting, as hard spheres 5 Å across, and with the products' parting, by detailed balance with such a meeting (or for a single product, with its falling apart at kT/h). They're forward rates, in the limit of high pressure, with any complex in a steady state. An error of 10 kJ/mol changes one eightfold at 300 °C. The shared entropies' error can be tenfold too, and isn't in the spread."}, "known_errors": ["Against measurements on small molecules, ωB97M-V missed three of our five marks. Its reaction enthalpies are off by 7 kJ/mol on average (8%) in 27 cases with no transition metal, which passed, and by 20 (24%) in 14 with one, which missed. Its 16 rates of abstraction are off threefold on average, which passed. Its 12 other rates are off twentyfold, and their changes between like cases by 106%, which missed. The worst are its only two of transition metals: Ti(NMe2)4 with NH3 is ten million times too slow, for no known reason, and Fe(CO)4 with H2, which changes spin, 20,000 times too fast. Its 20 activation energies are off by 7 kJ/mol (42%), which missed. In that order CCSD(T), which lacks that Ti case, is off by 6%, 16%, elevenfold, eightfold and 21%. Four more cases have no calculated rate. Nearly all the rates are of silanes and germanes, and none is of Mo, W, Ru, Rh or Ir, nor of an exchange between centres, a silylation, an addition to an oxo or a transfer of O.", "In 47 random cases with a rate, most of them small, a separate search from other random starts gave one over ten times higher in 1 (2%), by 300,000 times, and over ten times lower in 2.", "DFT refines only the potential's lowest saddle for a stage, unless that fails. "], "molecules": {"SiH2I2": {"spin": "singlet", "reacting_bonds": ["Si–I 2.41 Å, order 1.18"], "charges_e": ["Si +0.24"], "dipole_D": 0.84, "symmetry_number": 2}, "Al(C2H5)3": {"spin": "singlet", "reacting_bonds": ["Al–C 1.96 Å, order 1.03"], "charges_e": ["Al +0.57"], "dipole_D": 0.0, "symmetry_number": 3}, "SiH2ICH2CH3": {"spin": "singlet", "reacting_bonds": ["Si–C 1.86 Å, order 1.09"], "charges_e": ["Si +0.30"], "dipole_D": 2.01, "symmetry_number": 1}, "Al(C2H5)2I": {"spin": "singlet", "reacting_bonds": ["Al–I 2.47 Å, order 1.15"], "charges_e": ["Al +0.51"], "dipole_D": 2.23, "symmetry_number": 2}}, "reaction_enthalpy_at_298_K_kJ_mol": {"ωB97M-V": -103.8, "PW6B95-D3(BJ)": -102.5, "PBE0-D3(BJ)": -103.0, "r²SCAN-D4": -102.2, "CCSD(T)": -105.9, "range": "3.7 kJ/mol, 4% of their mean size", "signs": "agree"}, "of_which_zero_point_kJ_mol": 5.0, "reaction_entropy_at_298_K_J_mol_K": 6.0, "ωB97M-V_reaction_free_energy_at_1_bar_kJ_mol": {"100 °C": -106.3, "200 °C": -107.3, "300 °C": -108.3, "400 °C": -109.3}, "paths": [{"whole_spin": "singlet", "tries": 208, "path": "The lowest found. A lower one may exist.", "stages": [{"saddle_between": "the reactants' complex and the products' complex, by descents in DFT", "imaginary_mode_cm-1": "99i", "enthalpy_over_the_free_reactants_at_298_K_kJ_mol": {"ωB97M-V": 49.6, "PW6B95-D3(BJ)": 32.4, "PBE0-D3(BJ)": 35.2, "r²SCAN-D4": 44.5, "range": "17.2 kJ/mol, 43% of their mean size", "signs": "agree"}, "of_which_zero_point_kJ_mol": 9.6, "entropy_at_298_K_J_mol_K": -206.9, "parting": ["Si–I 2.64 Å, order 0.72", "Al–C 2.15 Å, order 0.49"], "forming": ["Si–C 2.15 Å, order 0.61", "Al–I 2.61 Å, order 0.65"], "other_bonds_between_the_two": ["Si–Al 2.80 Å, order 0.17"], "charge_on_the_first_reactants_atoms_e": -0.07, "structure_Å": "I 0.00 0.00 0.00; Si 0.08 -1.50 -2.18; H -1.04 -1.02 -2.99; H 0.87 -2.68 -2.59; I 1.87 0.06 -3.10; Al -0.01 -2.57 0.41; C -1.05 -3.04 2.00; H -0.33 -3.02 2.84; H -1.79 -2.26 2.23; C -1.73 -4.42 1.93; H -2.23 -4.68 2.88; H -1.00 -5.22 1.71; H -2.50 -4.45 1.14; C 1.78 -3.27 0.07; H 2.31 -3.24 1.04; H 2.37 -2.63 -0.60; C 1.76 -4.72 -0.46; H 1.28 -4.77 -1.45; H 2.77 -5.14 -0.57; H 1.19 -5.39 0.21; C -1.32 -2.86 -1.28; H -1.33 -3.26 -2.30; H -1.17 -3.83 -0.73; C -2.68 -2.26 -0.93; H -3.50 -2.98 -1.10; H -2.74 -1.93 0.12; H -2.88 -1.37 -1.55"}], "lowest_complexes_found": [{"what": "the products' complex", "enthalpy_over_the_free_reactants_at_298_K_kJ_mol": {"ωB97M-V": -150.1, "PW6B95-D3(BJ)": -153.7, "PBE0-D3(BJ)": -153.2, "r²SCAN-D4": -142.7, "range": "11.0 kJ/mol, 7% of their mean size", "signs": "agree"}, "entropy_at_298_K_J_mol_K": -180.9, "parting": ["Si–I 3.91 Å, order 0.03", "Al–C 4.12 Å, order 0.00"], "forming": ["Si–C 1.86 Å, order 1.10", "Al–I 2.51 Å, order 1.01"], "other_bonds_between_the_two": ["I–Al 2.81 Å, order 0.42"], "charge_on_the_first_reactants_atoms_e": 0.06}, {"what": "the reactants' complex", "enthalpy_over_the_free_reactants_at_298_K_kJ_mol": {"ωB97M-V": -30.8, "PW6B95-D3(BJ)": -38.1, "PBE0-D3(BJ)": -33.0, "r²SCAN-D4": -23.9, "range": "14.2 kJ/mol, 45% of their mean size", "signs": "agree"}, "entropy_at_298_K_J_mol_K": -180.5, "parting": ["Si–I 2.43 Å, order 1.08", "Al–C 1.97 Å, order 1.02"], "forming": ["Si–C 3.71 Å, order 0.00", "Al–I 2.91 Å, order 0.30"], "charge_on_the_first_reactants_atoms_e": 0.27}]}], "rates": {"°C": [100, 200, 300, 400], "log10_rate_constant_cm3_per_molecule_and_s": {"ωB97M-V": [-24.1, -22.5, -21.3, -20.5], "PW6B95-D3(BJ)": [-21.7, -20.6, -19.8, -19.2], "PBE0-D3(BJ)": [-22.1, -20.9, -20.0, -19.4], "r²SCAN-D4": [-23.4, -21.9, -20.9, -20.1], "range": [2.4, 1.9, 1.5, 1.3]}, "ωB97M-V_log10_chance_per_collision": [-14.5, -12.9, -11.8, -11.0], "ωB97M-V_limited_at_300_°C_by": "a saddle", "ωB97M-V_tunnelling_factor_at_the_highest_saddle": [1.0, 1.0, 1.0, 1.0]}, "run_times": ["search over shapes, conformers and spins, with the learned potential OrbMol-v2, 4 runs (5 to 22 atoms): 13 to 98 s each on 4 vCPUs (AMD EPYC).", "ωB97X-D3(BJ) relaxations and vibrations, and single points in four functionals, in PySCF, 2 runs (5 to 11 atoms): 118 to 333 s each on 4 vCPUs (AMD EPYC).", "ωB97X-D3(BJ) relaxations and vibrations, and single points in four functionals, in PySCF, 2 runs (16 to 22 atoms): 534 to 856 s each on 8 vCPUs (AMD EPYC).", "search for a reaction's path, with the learned potential OrbMol-v2, 2 runs (27 atoms): 1,346 to 1,552 s each on 16 vCPUs (AMD EPYC).", "ωB97X-D3(BJ) saddle search and vibrations, and single points in four functionals, in PySCF (27 atoms): 8,306 s on 16 vCPUs (Intel Xeon).", "ωB97X-D3(BJ) relaxation of a complex, its vibrations, and single points in four functionals, in PySCF, 2 runs (27 atoms): 2,396 to 2,715 s each on 16 vCPUs (AMD EPYC).", "CCSD(T) in a triple-zeta basis, and MP2 in that and a quadruple-zeta one, in PySCF, 2 runs (5 to 11 atoms): 122 to 483 s each on 8 vCPUs (AMD EPYC).", "CCSD(T) in a triple-zeta basis, and MP2 in that and a quadruple-zeta one, in PySCF (22 atoms): 1,993 s on 32 vCPUs (AMD EPYC).", "CCSD(T) in a triple-zeta basis, and MP2 in that and a quadruple-zeta one, in PySCF (16 atoms): 2,051 s on 16 vCPUs (AMD EPYC)."]}